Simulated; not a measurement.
{"film": "amorphous In–Ga oxide (In:Ga = 1:1)", "defect": "a doubly ionised oxygen vacancy", "series": "Oxygen vacancies in whole cells of amorphous In–Ga–Zn oxides, from film to film", "method": "Plane-wave PAW DFT in our DFT code, at the one k-point (¼, ¼, ¼) and at the film's own fixed lattice. r²SCAN found the structures, with the middle of a smooth cutoff at 330 eV in the searches and then at 540 eV. HSE06, DD-PBE0 and HISS are single points at those structures, at 510 eV. DD-PBE0 has 1/ε∞ = 0.275 of exact exchange, by the film's calculated ε∞, and HISS is a double range-separated hybrid. An even number of electrons was relaxed without spin, and then tested for a lower magnetic state in r²SCAN, but not in the hybrids. \"HSE06, relaxed\" has each structure converged again in HSE06. The search alone was at the k-point (½, ½, ½). A site is named by the metals about its O in the perfect film. A vacancy's site is the O's place that is left over when all O are matched to those by the least movement. The vacancy was relaxed at every O, and again with each near O halfway into it. Further starts came from a learned potential, which relaxed nine hard shakes at every O, and annealed the 16 lowest sites for 16 ps at up to 900 K. The neutral vacancy was relaxed at every O and about the lowest ionised forms, with metals drawn together, but had no anneal of its own, which may raise the level. A neutral form counts only if it keeps its electrons, though one that gives them to the conduction band may lie lower. A minimum or a hop wasn't kept if its atoms that move over 0.5 Å (16 or more, for a neutral form) form a chain across the cell, and so join their own images. A glass can relax for good when it's disturbed. So at low or limiting minima the defect was undone and the film relaxed, and any gain of over 0.05 eV was added back there, and at each minimum that is nearer to that film than to the first. That test can miss a gain, so a low site may still owe some of its depth to one. It can also find a gain that a form hadn't taken, which puts that form too high. A vacancy's O was put back in its own place and in other holes, 24 of them for the lowest sites. Hops between those minima were then tried in rounds, the likeliest to carry the flow first, by nudged elastic bands, and each saddle was converged and relaxed down both sides. It gets the lesser of their gains, and lies no lower than either. A converged elastic band also joins its own ends, at its top, and a low one that failed to was run longer, with twice the images. A band can step over a narrow saddle or a gain, or pass through a minimum or a hop that spans the cell, and so may join its ends too low. A minimum's chain across the cell was counted from the first film. But once the search had ended, up to two refused minima of charge +2 were tested further, if they lay over 0.05 eV under the lowest and had no chain as counted from a film that had relaxed for good. Each was kept if it stayed that low after more tests for a gain, and also after allowing for its change against plain vacancies in a cell four times as large. A gain that those tests found was also added back at any kept minimum that is nearer to its film than to every earlier one. The long-range barrier is the top of the lowest way that was found from a site to its own periodic image, over the cell's lowest site, without the zero-point energy. The diffusivity D is that of one defect in equilibrium on the whole periodic network, as the mean of three axes. The search aims at the lowest way in any direction, so D is often that of one channel, which repeats from cell to cell. Rates are from harmonic transition-state theory with quantum modes and no thermal expansion, times Skodje and Truhlar's tunnelling factor for a parabolic barrier. A prefactor is one saddle's rate divided by exp(−barrier/kT), so it includes the zero-point energy, which the barrier leaves out. Every method's rate has r²SCAN's prefactor, in which any other mode within 15 cm⁻¹ of zero counts as 15. The modes are the whole cell's, at the search's settings. A site's share of the time includes its vibrations' free energy, and a rate from the lowest site counts only for that site's share. Only the sites and saddles that matter most were converged at 540 eV, and have their own hybrids and modes. The rest keep the search's energies, moved as those moved on average, though a hybrid can reorder them by a few tenths of an eV. A linear fit of ours, of the hybrids' energies to interatomic distances, then picked any further minima of charge +2 that a hybrid might put under the lowest, and up to three of those were converged too. One was passed over if it lay in another relaxed film, or if its own or a neighbour's undoing showed a gain in r²SCAN, or by that fit one of over half its depth in a hybrid. No value is the fit's. It also picked saddles to converge, where their assumed heights made a hybrid's way across seem too low or too high. A step's free energy is never taken as lower than that of either end. Where unconverged minima more than halved D in that way, the weightiest were converged too. A missed hop would make D too low, and a missed deeper site too high. A real film also has rarer and deeper sites than one cell, and other defects that trap, so fewer defects should move more slowly there. A formation energy has the Fermi level at the same method's conduction edge, with the atoms at rest, counts O from ½O₂ and H from ½H₂, and has Kumagai and Oba's correction for a charge's images, as the mean over the cell's converged structures at that charge. The level is the Fermi level at which the lowest forms that were found at the two charges tie, wherever they lie in the cell. It's counted from that edge, so one in the gap is negative. D is the vacancy's, as the net flow of O that it carries, and not a tracer's. D at the edge is for the Fermi level at the conduction edge, if the ionised vacancy freely becomes the cell's lowest neutral one, which is assumed not to move. That one's hops would raise it, and a lower neutral form would lower it. It leaves out the charge +1, and the change in vibrations between those two. In, Ga and Zn count as bonded to O within 2.65, 2.35 and 2.5 Å, and to H within 2.45, 2.2 and 2.25. A bond to O is broken or made if it passes that by 0.15 Å on both sides.", "film's_making": "The film is modelled by 8 cubic, periodic and stoichiometric cells of 180 atoms, with no surface and no hydrogen of their own. A learned potential cooled each from a melt, at 10 K/ps from 1,900 to 700 K, at no pressure. r²SCAN relaxed the cells to zero pressure, though a cube keeps a shear stress of about 1 GPa, and aged them: it put a vacancy (neutral, and +2) or a proton at each O, or a hydride beside each metal atom, relaxed, undid that and relaxed again, and kept any form that was over 0.04 eV lower with no O–O or metal–metal bond. A wider search can still find lower ones. A sputtered or ALD film isn't made so, and its structure may differ.", "known_errors": "An ionised vacancy's change fills much of so small a cell, so one cell's figures are rough. In six cells of different compositions, r²SCAN's search went on with more starts at every O, about 65% more hops and a longer anneal at 1,000 K. That found a lower way across in three, by 0.10 to 0.32 eV, and moved the barrier by 0.13 eV (root mean square; 9%) and D at 300 °C by 0.9 of a decade. In 12 cells the lowest site and the two weightiest saddles were converged again in a cell eight times as large, in r²SCAN at the lower cutoff and with no new search. The heights of 19 saddles moved by 0.27 eV (root mean square; 19% of the mean barrier), and by up to 0.8, while 5 didn't converge. None of those cells was of lowered density. A minimum that is nearer to several relaxed films than to the first takes the greatest of their gains, which may be too much. At the search's own sites every method takes r²SCAN's gain, which the lowest has in about a third of the cells. Some of a site's depth in a hybrid may be a gain of the film's that r²SCAN lacks. The remaining tests were of single hops in such films. At the full cutoff and with opposite finite differences, 12 hops' r²SCAN prefactors moved by 0.08 of a decade (root mean square; 20%), but the harmonic approximation itself wasn't tested. At the same structures, 31 r²SCAN barriers differed in VASP by 0.05 eV (root mean square; 6%). Against the RPA at the same structures, 36 barriers of defects with H were on average 12% lower in r²SCAN, and 7 to 8% in HSE06 and DD-PBE0, while HISS's scattered by 12%. For 24 of bare vacancies, the root mean square difference was 5% in HSE06 and DD-PBE0, 10% in r²SCAN and 14% in HISS.", "lab_check": "We found no measured barrier or rate that is known to be this defect's, so these values are unchecked. Models of films' anneals and transistors' drift that were built on like calculations have missed their tests against measurements.", "cell": {"name": "cell 1", "atoms": "In36 Ga36 O108", "side_Å": 13.14, "film's_density_g/cm³": 6.02, "defects_per_cm³": "4e+20"}, "search": "803 relaxations and 630 tried hops gave 501 minima and 247 saddles that were kept. Of those, 7 sites and 15 tops were converged at 540 eV and kept, which in r²SCAN at 300 °C have 98% of the defect's time and 67% of the resistance. The main ones are given.", "lowest_sites": [{"site": "O 145 (In2Ga)", "film's_change": {"furthest_move": "In by 1.26 Å", "move_over_0.5_Å": "5 In, 10 O and 1 Ga", "bonds_broken": "5 In–O and 5 Ga–O", "bonds_made": "7 In–O and 4 Ga–O"}, "over_the_lowest_eV": {"r²SCAN": 0.0, "HSE06": 0.16, "DD-PBE0": 0.2, "HISS": 0.46, "HSE06, relaxed": 0.15}, "share_of_the_defect's_time_in_r²SCAN": {"100 °C": "79%", "400 °C": "54%"}, "notes": ["Here or in a minimum beside it the film itself has relaxed for good, for which 0.06 eV, from the search, was added to every method's energy."]}, {"site": "O 145 (In2Ga)", "film's_change": {"furthest_move": "O by 1.02 Å", "move_over_0.5_Å": "7 O and 1 In", "bonds_broken": "3 In–O and 3 Ga–O", "bonds_made": "2 In–O and 2 Ga–O"}, "over_the_lowest_eV": {"r²SCAN": 0.05, "HSE06": 0.12, "DD-PBE0": 0.14, "HISS": 0.29, "HSE06, relaxed": 0.11}, "share_of_the_defect's_time_in_r²SCAN": {"100 °C": "15%", "400 °C": "26%"}}, {"site": "O 145 (In2Ga)", "film's_change": {"furthest_move": "O by 1.17 Å", "move_over_0.5_Å": "6 O and 1 In", "bonds_broken": "5 In–O and 4 Ga–O", "bonds_made": "4 In–O and 1 Ga–O"}, "over_the_lowest_eV": {"r²SCAN": 0.09, "HSE06": 0.0, "DD-PBE0": 0.0, "HISS": 0.0, "HSE06, relaxed": 0.0}, "share_of_the_defect's_time_in_r²SCAN": {"100 °C": "1%", "400 °C": "4%"}}], "lowest_way_across_in_r²SCAN": {"steps": 14, "sites": "O 150 (In2Ga), O 109 (InGa2), O 132 (Ga3), O 109 (InGa2), O 167 (InGa2), O 145 (In2Ga), O 100 (In2Ga), O 150 (In2Ga)"}, "limiting_steps": [{"step": "the film rearranges about the defect", "top": "a saddle", "sites": ["In2Ga"], "O_moves_Å": 0.95, "film's_change": {"furthest_move": "O by 0.95 Å", "move_over_0.5_Å": "2 O", "bonds_broken": "1 In–O and 1 Ga–O", "bonds_made": "2 In–O and 1 Ga–O"}, "moving_O's_metals": "Ga at 1.85 Å (5 O), In at 2.03 Å (6 O)", "atoms_within_3.5_Å_of_the_moving_O_xyz": "O 0.00 0.00 0.00; Ga -0.84 -1.64 -0.13; In -1.65 1.19 -0.08; O 0.97 -2.19 -0.93; Ga 1.64 -0.70 -1.90; O -2.53 -0.72 0.63; O 2.17 0.49 1.78; In 0.32 0.69 2.75; O 2.77 0.73 -1.25; O -1.57 1.84 2.05; O 0.59 0.10 -3.19; O -2.00 1.34 -2.25; O -2.01 -2.10 -1.62; Ga 2.38 2.17 1.04; O -1.04 3.23 -0.39", "imaginary_wavenumber_cm⁻¹": 97, "over_the_lowest_site_eV": {"r²SCAN": 1.4, "HSE06": 1.58, "DD-PBE0": 1.64, "HISS": 2.01, "HSE06, relaxed": 1.54}, "prefactor_from_r²SCAN's_lowest_site_THz": {"100 °C": 8.6, "200 °C": 8.2, "300 °C": 8.1, "400 °C": 8.0}, "share_of_the_network's_resistance_in_r²SCAN": {"100 °C": "41%", "400 °C": "23%"}}, {"step": "the film rearranges about the defect", "top": "a saddle", "sites": ["In2Ga"], "O_moves_Å": 1.13, "film's_change": {"furthest_move": "O by 1.13 Å", "move_over_0.5_Å": "1 O and 1 Ga", "bonds_broken": "1 Ga–O", "bonds_made": "1 In–O"}, "moving_O's_metals": "Ga at 1.83 Å (4 O), Ga at 1.86 Å (4 O)", "atoms_within_3.5_Å_of_the_moving_O_xyz": "O 0.00 0.00 0.00; Ga 0.30 1.66 0.71; Ga 0.90 -1.38 -0.85; Ga -1.40 0.47 -2.14; O 0.39 0.33 -2.60; In 1.41 -0.92 2.07; O 1.05 -2.40 0.74; O 1.32 1.08 2.20; O -0.41 -2.32 -1.71; O 1.12 2.67 -0.58; O -1.27 2.19 1.56; O -1.90 2.14 -1.45; O -2.09 -1.41 2.00; Ga 1.26 1.95 -2.27; O 2.71 -1.49 -1.38; In -2.27 0.61 2.46; O -2.73 -0.76 -1.90", "imaginary_wavenumber_cm⁻¹": 114, "over_the_lowest_site_eV": {"r²SCAN": 1.38, "HSE06": 1.5, "DD-PBE0": 1.54, "HISS": 1.83, "HSE06, relaxed": 1.44}, "prefactor_from_r²SCAN's_lowest_site_THz": {"100 °C": 3.6, "200 °C": 3.7, "300 °C": 3.8, "400 °C": 3.9}, "share_of_the_network's_resistance_in_r²SCAN": {"100 °C": "23%", "400 °C": "10%"}, "sets_the_barrier_in": ["r²SCAN"]}, {"step": "O moves into the vacancy", "top": "a saddle", "sites": ["In2Ga", "InGa2"], "O_moves_Å": 1.6, "film's_change": {"furthest_move": "O by 1.60 Å", "move_over_0.5_Å": "4 O and 1 Ga", "bonds_broken": "1 In–O and 3 Ga–O", "bonds_made": "3 In–O and 3 Ga–O"}, "moving_O's_metals": "Ga at 1.87 Å (4 O), In at 2.14 Å (5 O), Ga at 2.29 Å (5 O)", "atoms_within_3.5_Å_of_the_moving_O_xyz": "O 0.00 0.00 0.00; Ga -0.45 -1.55 -0.94; In 0.05 -0.99 1.90; Ga -0.91 1.89 0.93; O -0.77 -2.47 0.69; O -0.37 0.97 2.48; O -0.43 2.63 -0.69; O 1.30 -1.93 -1.51; Ga -0.26 1.72 -2.26; O -1.27 0.18 -2.59; In 2.75 -0.57 -0.87; O 1.50 1.19 -2.49; O 1.84 2.53 1.40", "imaginary_wavenumber_cm⁻¹": 112, "over_the_lowest_site_eV": {"r²SCAN": 1.51, "HSE06": 1.73, "DD-PBE0": 1.81, "HISS": 2.29, "HSE06, relaxed": 1.68}, "prefactor_from_r²SCAN's_lowest_site_THz": {"100 °C": 40.0, "200 °C": 34.0, "300 °C": 32.0, "400 °C": 30.0}, "share_of_the_network's_resistance_in_r²SCAN": {"100 °C": "5%", "400 °C": "11%"}}, {"step": "O moves into the vacancy", "top": "a saddle", "sites": ["In2Ga", "In2Ga"], "O_moves_Å": 1.83, "film's_change": {"furthest_move": "O by 1.83 Å", "move_over_0.5_Å": "3 O and 1 Ga", "bonds_broken": "2 In–O and 2 Ga–O", "bonds_made": "2 Ga–O"}, "moving_O's_metals": "Ga at 1.82 Å (4 O), In at 2.11 Å (6 O)", "atoms_within_3.5_Å_of_the_moving_O_xyz": "O 0.00 0.00 0.00; Ga -1.19 1.33 -0.34; In 0.98 -1.03 -1.55; Ga 1.71 1.67 0.19; O 0.07 2.67 -0.07; O 2.67 0.14 -0.13; O 1.02 -2.74 0.17; O -0.82 -0.68 -2.73; In -0.55 -2.55 1.59; O -2.57 1.39 0.95; O -1.83 1.82 -1.97; O 0.30 -1.22 3.00", "imaginary_wavenumber_cm⁻¹": 145, "over_the_lowest_site_eV": {"r²SCAN": 1.54, "HSE06": 1.48, "DD-PBE0": 1.5, "HISS": 1.59, "HSE06, relaxed": 1.47}, "prefactor_from_r²SCAN's_lowest_site_THz": {"100 °C": 0.014, "200 °C": 0.018, "300 °C": 0.021, "400 °C": 0.023}, "share_of_the_network's_resistance_in_r²SCAN": {"100 °C": "0%", "400 °C": "0%"}, "sets_the_barrier_in": ["HSE06", "HSE06, relaxed"]}, {"step": "the film rearranges about the defect", "top": "a saddle", "sites": ["In2Ga2"], "O_moves_Å": 1.39, "film's_change": {"furthest_move": "O by 1.39 Å", "move_over_0.5_Å": "4 O and 1 Ga", "bonds_broken": "2 Ga–O", "bonds_made": "2 In–O and 4 Ga–O"}, "moving_O's_metals": "Ga at 1.91 Å (5 O), In at 2.09 Å (5 O)", "atoms_within_3.5_Å_of_the_moving_O_xyz": "O 0.00 0.00 0.00; Ga -0.10 1.50 -1.17; In 2.03 -0.41 -0.29; Ga -1.43 -1.85 1.22; O 1.61 1.06 -1.85; O -0.58 2.73 0.51; O -1.66 0.93 -2.17; O 2.38 -0.05 1.77; O -2.81 -0.86 0.46; O -0.31 -1.45 2.66; Ga 0.98 -0.24 2.91; Ga -2.92 0.16 -1.07; O -0.29 -3.11 0.33; O -1.69 -2.09 -1.89; Ga 0.71 2.74 1.86; Ga -0.23 -3.08 -1.52; O 0.14 1.45 3.14", "imaginary_wavenumber_cm⁻¹": 61, "over_the_lowest_site_eV": {"r²SCAN": 1.43, "HSE06": 1.47, "DD-PBE0": 1.5, "HISS": 1.69, "HSE06, relaxed": 1.44}, "prefactor_from_r²SCAN's_lowest_site_THz": {"100 °C": 1.1, "200 °C": 1.3, "300 °C": 1.4, "400 °C": 1.5}, "share_of_the_network's_resistance_in_r²SCAN": {"100 °C": "0%", "400 °C": "0%"}, "sets_the_barrier_in": ["DD-PBE0", "HISS"]}], "long-range_barrier_eV": {"r²SCAN": 1.38, "HSE06": 1.48, "DD-PBE0": 1.5, "HISS": 1.69, "HSE06, relaxed": 1.47}, "its_range_across_methods": {"eV": 0.31, "percent_of_their_mean": 21}, "that_barrier_plus_the_lowest_site's_formation_energy_eV": {"r²SCAN": 2.94, "HSE06": 3.01, "DD-PBE0": 3.81, "HISS": 3.9, "HSE06, relaxed": 3.09}, "plainly_relaxed_vacancies_over_the_lowest_site_in_r²SCAN_eV": {"least": 0.39, "median": 1.68}, "level_(+2/0)_between_the_lowest_forms,_from_the_conduction_edge_eV": {"r²SCAN": 0.52, "HSE06": 0.35, "DD-PBE0": -0.04, "HISS": 0.08, "HSE06, relaxed": 0.3}, "diffusivity": {"100 °C": {"log10_of_D_in_cm²/s": {"r²SCAN": -19.9, "HSE06": -21.4, "DD-PBE0": -22.1, "HISS": -24.7, "HSE06, relaxed": -21.0}, "range_in_decades": 4.8, "log10_of_D_at_the_edge": {"r²SCAN": -19.9, "HSE06": -21.4, "DD-PBE0": -23.1, "HISS": -24.7, "HSE06, relaxed": -21.0}}, "200 °C": {"log10_of_D_in_cm²/s": {"r²SCAN": -16.1, "HSE06": -17.2, "DD-PBE0": -17.8, "HISS": -20.1, "HSE06, relaxed": -16.9}, "range_in_decades": 4.0, "log10_of_D_at_the_edge": {"r²SCAN": -16.1, "HSE06": -17.2, "DD-PBE0": -18.5, "HISS": -20.1, "HSE06, relaxed": -16.9}}, "300 °C": {"log10_of_D_in_cm²/s": {"r²SCAN": -13.6, "HSE06": -14.5, "DD-PBE0": -14.9, "HSE06, relaxed": -14.2}, "range_in_decades": 3.5, "log10_of_D_at_the_edge": {"r²SCAN": -13.6, "HSE06": -14.5, "HSE06, relaxed": -14.2}}, "400 °C": {"log10_of_D_in_cm²/s": {"r²SCAN": -11.9, "HSE06": -12.6, "DD-PBE0": -12.9, "HISS": -14.8, "HSE06, relaxed": -12.4}, "range_in_decades": 2.9, "log10_of_D_at_the_edge": {"r²SCAN": -11.9, "HSE06": -12.6, "DD-PBE0": -13.4, "HISS": -14.9, "HSE06, relaxed": -12.4}}}, "Arrhenius_fit_of_D": {"activation_energy_eV": {"r²SCAN": 1.34, "HSE06": 1.46, "DD-PBE0": 1.53, "HISS": 1.64, "HSE06, relaxed": 1.44}, "log10_of_D0_in_cm²/s": {"r²SCAN": -1.9, "HSE06": -1.6, "DD-PBE0": -1.4, "HISS": -2.6, "HSE06, relaxed": -1.6}}, "notes": ["The defect was undone at 48 minima of charge +2, and gains of up to 0.06 eV were added back at 37 of all 501.", "In the search's r²SCAN a refused minimum lay 0.40 eV (29% of the long-range barrier) under the lowest site, in a film that had relaxed for good, with the gain that was then known added back. It wasn't kept, as its own or a neighbouring minimum's test found a still lower film, though it may not have taken all that gain.", "In the search's r²SCAN a refused minimum lay 0.31 eV (23% of the long-range barrier) under the lowest site, in a film that had relaxed for good, with the gain that was then known added back. It wasn't kept, as after further tests for a gain it lay 0.05 eV under, and then rose by 0.03 in a cell four times as large.", "At 1 of the converged sites and tops the run in relaxed HSE06 failed or moved away, so the HSE06 single point stands in, plus the others' mean change on relaxing."], "run_times": ["rough r²SCAN relaxations of a search, in our DFT code, 8 runs (180 atoms): 29 to 425 s each on 8 vCPUs (AMD EPYC, Intel Xeon).", "rough r²SCAN searches for saddles, from guesses or nudged elastic bands, with their descents, in our DFT code, 210 runs (179 atoms): 20 to 190 s each on one H200.", "rough r²SCAN relaxations of a search, in our DFT code, 199 runs (180 atoms): 8 to 44 s each on one H200.", "rough r²SCAN relaxations of a search, in our DFT code, 34 runs (180 atoms): 123 to 1,526 s each on 4 vCPUs (AMD EPYC, Intel Xeon).", "rough r²SCAN relaxations in a cell four times as large, in our DFT code, 6 runs (719 to 720 atoms): 199 to 616 s each on 16 vCPUs (AMD EPYC, Intel Xeon).", "r²SCAN relaxation and single point, in our DFT code, 7 runs (179 atoms): 14 to 31 s each on one H200.", "single points in HSE06, DD-PBE0, HISS, with the search for lower states, in our DFT code, 16 runs (179 atoms): 40 to 55 s each on one H200.", "HSE06 relaxation and single point, in our DFT code, 7 runs (179 atoms): 20 to 32 s each on one H200.", "the whole cell's rough r²SCAN force constants, by finite differences, in our DFT code, 16 runs (179 atoms): 131 to 181 s each on one H200.", "r²SCAN saddle search and single point, in our DFT code, 9 runs (179 atoms): 13 to 20 s each on one H200.", "HSE06 saddle search and single point, in our DFT code, 9 runs (179 atoms): 27 to 61 s each on one H200.", "the molecule O₂ in each method, in our DFT code (2 atoms): 256 s on 8 vCPUs (AMD EPYC).", "r²SCAN saddle search and single point, in our DFT code, 6 runs (179 atoms): 225 to 569 s each on 8 vCPUs (AMD EPYC, Intel Xeon).", "single points in HSE06, DD-PBE0, HISS, with the search for lower states, in our DFT code, 6 runs (179 atoms): 40 to 71 s each on one H100.", "HSE06 saddle search and single point, in our DFT code, 6 runs (179 atoms): 28 to 59 s each on one H100.", "the whole cell's rough r²SCAN force constants, by finite differences, in our DFT code, 6 runs (179 atoms): 141 to 189 s each on one H100."]}